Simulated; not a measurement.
{"material": "P2₁/c La₂SiO₅(10-1) on Pm-3m SrZrO₃(110)", "family": "junctions of semiconductors and insulators", "design": {"substrate": "SrZrO3 Pm-3m", "film": "La2SiO5", "fit": 1}, "method": "One abrupt interface between two stoichiometric slabs in vacuum, at 0 K, with the film strained to the substrate. Indices are on the axes of each space group's standard setting. Each crystal was relaxed beforehand in r²SCAN+rVV10 in VASP. The learned potential PET-MAD ranked its faces and endings, and with D3 chose the arrangement, and but for magnetic metals and some other magnets set the film's thinning and inner displacements and each slab's far face, which DFT holds as they are. r²SCAN+rVV10 in our DFT code (PAW, 480 eV, dipole correction) relaxed up to 6 Å on each side of the interface, and the same atoms of each slab alone, for up to three pairs of endings. The values are those of the pair with the highest work of separation less the cost of its two cuts, which is the potential's less what the bare slabs gain in DFT. Band edges are those of the unstrained bulk crystals in HSE06, plus any spin–orbit shift from r²SCAN in VASP, lined up by the atoms' potentials in each slab's middle, and followed to the interface along any field there.", "check_against_measurements": {"summary": "The valence offsets were compared with published measurements on 103 pairs, whatever face was measured, and the conduction offsets on 40, many of them derived from measured gaps. They were 0.91 and 0.93 eV off (root mean square). Half of the valence offsets were within 0.38 eV, but 19 missed by over 1 eV, and the worst by 3.9 eV. Sorted afterwards, those with a face that is said to be made neutral by a partly filled plane, or with a warning of a field, did no better than predicting no change, and those with a gap of over 6 eV were about 1.2 eV off. The work and the dipole are unchecked. About a fifth of the library was added after this comparison: most of its magnets, ordered alloys and semimetals, every crystal of over 24 atoms, and those with Pr, Nd or a noble gas.", "properties": {"valence offset": {"bar": "missed, with a mean error in a change of 0.92 eV, against a bar of 0.35 and 1.76 for predicting no change", "least_change_taken_as_resolved": "0.95 eV"}, "conduction offset": {"bar": "missed, with a mean error in a change of 0.70 eV, against a bar of 0.35 and 1.42 for predicting no change", "least_change_taken_as_resolved": "0.95 eV"}}}, "warnings": ["Only those faces of La₂SiO₅ that have small cells were tried, so it may have one of lower energy.", "Nothing tests how far the two crystals would react in time, or whether this interface could be grown. Other faces, endings or oxygen contents can give very different values."], "caution": "Some of these results are doubtful; see the notes after them.", "substrate": {"formula": "SrZrO3", "space_group": "Pm-3m", "lattice_lengths_A": [4.14, 4.14, 4.14], "face": "(110)", "cells_in_the_ending": 1, "outer_planes_before_relaxing": "O, SrZrO at 1.5 Å, O₂ at 2.9 Å (the cut goes through a plane of O₂, and leaves it partly filled, with O)", "on_the_relaxed_bare_face": "each element's outermost atom lies at a depth of 0.0 Å for O, 0.9 Å for Sr and 0.9 Å for Zr", "hse06_gap_eV": 4.85, "r2scan_rvv10_gap_without_spin_orbit_coupling_eV": 3.9, "spin_orbit_coupling_included": true, "bare_ionisation_energy_eV": 7.03, "bare_electron_affinity_eV": 2.18}, "film": {"formula": "La2SiO5", "space_group": "P2_1/c", "lattice_lengths_A": [9.279, 7.502, 7.012], "face": "(10-1)", "cells_in_the_ending": 1, "outer_planes_before_relaxing": "O₂, O₃ at 0.4 Å, La₂Si at 1.0 Å, La₂Si at 1.3 Å", "on_the_relaxed_bare_face": "each element's outermost atom lies at a depth of 0.0 Å for O, 0.8 Å for La and 1.1 Å for Si", "note": "The lattice lengths are the unstrained crystal's, and the bare levels the strained film's.", "hse06_gap_eV": 6.24, "r2scan_rvv10_gap_without_spin_orbit_coupling_eV": 5.07, "spin_orbit_coupling_included": true, "bare_ionisation_energy_eV": 6.96, "bare_electron_affinity_eV": 0.72}, "fit": "1 cell of La₂SiO₅(10-1) on 3 of SrZrO₃(110), with [010] along [1-11], in 72.7 Å² and 201 atoms; the film is strained by +4.7% and −4.4% in the plane and −0.1% along its normal", "values": {"valence_offset_eV": -0.17, "conduction_offset_eV": 1.23, "work_of_separation_J_per_m2": 1.83, "shortest_distance_across_A": 2.11, "interface_dipole_eV": -0.24, "alignment": "straddling (type I), with the lower conduction edge in SrZrO₃ and the higher valence edge in SrZrO₃"}, "standard_errors": {}, "definitions": {"valence_offset_eV": "The film's valence edge less the substrate's.", "conduction_offset_eV": "The film's conduction edge less the substrate's.", "work_of_separation_J_per_m2": "The energy to part the interface into two relaxed slabs, with the film still strained.", "shortest_distance_across_A": "The shortest distance between an atom of the substrate and one of the film.", "interface_dipole_eV": "How far joining raises the film's levels against the substrate's, from where a common vacuum level puts them."}, "search": ["the learned potential PET-MAD, with D3's dispersion, relaxed 32 placings, and has a work of separation of 1.84 J/m² for this one", "SrZrO₃ ends, before relaxing and in one cell of its face, in O, SrZrO at 1.5 Å, O₂ at 2.9 Å (the cut goes through a plane of O₂, and leaves it partly filled, with O)", "La₂SiO₅ ends, before relaxing and in one cell of its face, in O₂, O₃ at 0.4 Å, La₂Si at 1.0 Å, La₂Si at 1.3 Å"], "other_endings": [], "bonding": "shortest distance across 2.11 Å (O–Zr, the film's atom first); contacts within 1.17 times their covalent radii and 0.7 Å of both atoms' shortest: O–Zr 4.1 per nm² at 2.11–2.44 Å, La–O 5.5 per nm² at 2.25–2.54 Å, O–Sr 4.1 per nm² at 2.61–2.98 Å, Si–Sr 1.4 per nm² at 3.57 Å", "structure": {"cell_A": [[4.14, 5.855, 0.0], [-8.28, 5.855, 0.0], [0.0, 0.0, 51.84]], "symbols": "O Sr Zr O O O Sr Zr O O O Sr Zr O O O Sr Zr O O O Sr Zr O O O Sr Zr O O O Sr Zr O O O Sr Zr O O O Sr Zr O O O Sr Zr O O O Sr Zr O O O Sr Zr O O O Sr Zr O O O Sr Zr O O O Sr Zr O O O Sr Zr O O O Sr Zr O O O Sr Zr O O O Sr Zr O O O Sr Zr O O O Sr Zr O O O O O O O La La Si Si La La O O O O O O O O O O La La Si Si La La O O O O O O O O O O La La Si Si La La O O O O O O O O O O La La Si Si La La O O O O O O O O O O La La Si Si La La O O O O O O O O O O La La Si Si La La O O O O O", "substrate_atoms": 105, "positions_from_the_learned_potential_A": [[-6.21, 4.83, 6.64], [-4.14, 5.97, 7.5], [-2.07, 8.99, 7.56], [-4.14, 8.53, 7.35], [-2.07, 7.02, 8.71], [-2.07, 9.86, 9.32], [-4.14, 8.93, 10.6], [-2.07, 5.89, 10.39], [-4.14, 5.76, 10.43], [-2.07, 10.25, 11.91], [-2.07, 7.32, 11.91], [-4.14, 5.85, 13.37], [-2.07, 8.78, 13.37], [-4.14, 8.78, 13.37], [-2.07, 7.32, 14.84], [-2.07, 10.25, 14.84], [-4.14, 8.78, 16.3], [-2.07, 5.85, 16.3], [-4.14, 5.85, 16.3], [-6.21, 4.39, 17.76], [-2.07, 7.32, 17.76], [-4.14, 5.85, 19.23], [-2.07, 8.78, 19.23], [-4.14, 8.78, 19.23], [-2.07, 7.32, 20.69], [-2.07, 10.25, 20.69], [-4.14, 8.85, 22.06], [-2.11, 5.85, 22.19], [-4.14, 6.17, 22.15], [-1.73, 9.92, 23.28], [-1.89, 7.05, 23.86], [-4.08, 6.05, 24.97], [-2.03, 8.88, 25.0], [-4.09, 8.67, 24.72], [-6.2, 4.9, 25.83], [2.07, 4.83, 6.64], [0.0, 0.12, 7.5], [2.07, 3.13, 7.56], [0.0, 2.68, 7.35], [-6.21, 7.02, 8.71], [2.07, 4.01, 9.32], [-0.0, 3.08, 10.6], [-6.21, 5.89, 10.39], [-4.14, 11.62, 10.43], [2.07, 4.39, 11.91], [-6.21, 7.32, 11.91], [0.0, 0.0, 13.37], [2.07, 2.93, 13.37], [-0.0, 2.93, 13.37], [-6.21, 7.32, 14.84], [2.07, 4.39, 14.84], [-0.0, 2.93, 16.3], [-6.21, 5.85, 16.3], [0.0, 0.0, 16.3], [2.07, 4.39, 17.76], [-6.21, 7.32, 17.76], [0.0, 0.0, 19.23], [2.07, 2.93, 19.23], [-0.0, 2.93, 19.23], [-6.21, 7.32, 20.69], [2.07, 4.39, 20.69], [0.03, 3.06, 22.06], [-6.17, 5.84, 22.18], [-4.13, 11.62, 22.24], [2.1, 4.08, 23.34], [-6.3, 7.01, 23.9], [4.07, 5.86, 24.93], [2.01, 2.94, 24.98], [-0.08, 3.14, 24.67], [2.29, 4.56, 26.13], [-2.07, 4.83, 6.64], [0.0, 5.97, 7.5], [-2.07, 3.13, 7.56], [0.0, 8.53, 7.35], [2.07, 7.02, 8.71], [-2.07, 4.01, 9.32], [-4.14, 3.08, 10.6], [2.07, 5.89, 10.39], [0.0, 5.76, 10.43], [-2.07, 4.39, 11.91], [-2.07, 1.46, 11.91], [-0.0, 5.85, 13.37], [-2.07, 2.93, 13.37], [0.0, 8.78, 13.37], [-2.07, 1.46, 14.84], [-2.07, 4.39, 14.84], [-4.14, 2.93, 16.3], [2.07, 5.85, 16.3], [-0.0, 5.85, 16.3], [-2.07, 4.39, 17.76], [-2.07, 1.46, 17.76], [-0.0, 5.85, 19.23], [-2.07, 2.93, 19.23], [-4.14, 2.93, 19.23], [-2.07, 1.46, 20.69], [-2.07, 4.39, 20.69], [-0.02, 8.73, 21.96], [2.07, 5.85, 22.18], [-0.01, 5.73, 22.14], [-2.5, 4.13, 23.38], [2.02, 7.04, 23.89], [0.04, 5.77, 25.08], [-2.13, 3.06, 25.05], [0.03, 8.38, 25.54], [-2.21, 4.81, 26.05], [-5.02, 9.53, 45.2], [-3.87, 4.75, 44.85], [-1.1, 4.24, 44.7], [-6.71, 5.03, 44.61], [0.95, 7.01, 44.47], [-5.14, 6.89, 44.36], [1.23, 4.69, 44.28], [-3.9, 10.1, 44.13], [-2.47, 4.82, 44.02], [-1.12, 1.92, 43.77], [-0.76, 8.55, 43.82], [1.24, 2.35, 43.54], [-2.34, 6.33, 43.45], [3.45, 5.3, 43.21], [-3.45, 8.74, 43.31], [-2.75, 3.63, 42.88], [-5.19, 6.5, 42.08], [-0.27, 7.23, 41.72], [0.94, 4.75, 41.73], [-1.3, 9.66, 41.55], [-0.89, 1.82, 41.46], [-2.88, 7.48, 41.26], [1.43, 2.33, 41.14], [-5.36, 5.3, 40.94], [0.06, 5.87, 40.89], [3.28, 5.4, 40.7], [-2.88, 3.05, 40.59], [-4.72, 8.9, 40.35], [-1.3, 5.28, 40.28], [-6.71, 5.76, 40.11], [-3.99, 5.46, 40.07], [1.16, 6.42, 39.77], [-2.42, 7.78, 38.89], [-1.41, 2.88, 38.59], [1.31, 2.58, 38.55], [-4.1, 3.09, 38.39], [3.45, 5.3, 38.32], [-2.52, 5.32, 38.04], [-4.56, 8.8, 37.95], [-1.33, 8.35, 37.78], [-0.04, 3.03, 37.71], [-6.81, 6.0, 37.52], [1.65, 6.73, 37.44], [-4.52, 6.53, 37.16], [0.06, 4.51, 37.09], [-2.23, 9.43, 36.93], [-0.99, 7.02, 36.9], [-0.21, 1.83, 36.59], [-2.68, 4.74, 35.71], [2.24, 5.4, 35.4], [-4.81, 8.85, 35.37], [1.19, 7.91, 35.2], [-6.65, 5.89, 35.14], [-0.41, 5.69, 34.86], [-4.36, 6.43, 34.77], [-2.85, 3.54, 34.59], [2.57, 4.08, 34.52], [-2.48, 9.48, 34.34], [-0.37, 1.26, 34.26], [-2.2, 7.12, 33.98], [1.2, 3.48, 33.91], [-4.2, 3.99, 33.75], [-1.48, 3.69, 33.71], [-4.62, 10.5, 33.41], [0.09, 6.01, 32.52], [-7.26, 6.99, 32.27], [-4.52, 6.68, 32.23], [-1.61, 1.34, 31.99], [-2.37, 9.37, 31.93], [-0.06, 3.52, 31.61], [-2.05, 6.99, 31.61], [1.15, 6.61, 31.41], [-5.87, 7.15, 31.42], [-4.34, 4.27, 31.19], [-4.19, 10.75, 31.08], [-2.01, 4.71, 30.84], [-5.8, 8.64, 30.82], [0.24, 7.72, 30.61], [1.51, 5.3, 30.5], [-6.05, 5.92, 30.33], [-0.17, 3.02, 29.09], [-3.78, 9.41, 28.81], [-2.43, 7.08, 29.2], [-0.4, 0.34, 28.61], [-4.27, 4.2, 28.81], [1.98, 4.21, 28.34], [-1.9, 4.75, 28.37], [-0.35, 1.83, 27.96], [-3.35, 7.97, 28.16], [-0.04, 7.86, 28.02], [-6.21, 5.48, 28.0], [0.15, 5.63, 27.69], [-4.54, 7.13, 27.49], [-1.74, 2.22, 27.15], [0.96, 1.89, 26.97], [-2.21, 8.25, 27.01]], "relaxed_positions_A": [[-6.21, 4.83, 6.64], [-4.14, 5.97, 7.5], [-2.07, 8.99, 7.56], [-4.14, 8.53, 7.35], [-2.07, 7.02, 8.71], [-2.07, 9.86, 9.32], [-4.14, 8.93, 10.6], [-2.07, 5.89, 10.39], [-4.14, 5.76, 10.43], [-2.07, 10.25, 11.91], [-2.07, 7.32, 11.91], [-4.14, 5.85, 13.37], [-2.07, 8.78, 13.37], [-4.14, 8.78, 13.37], [-2.07, 7.32, 14.84], [-2.07, 10.25, 14.84], [-4.14, 8.78, 16.3], [-2.07, 5.85, 16.3], [-4.14, 5.85, 16.3], [-6.21, 4.39, 17.76], [-2.07, 7.32, 17.76], [-4.14, 5.85, 19.23], [-2.07, 8.78, 19.23], [-4.14, 8.78, 19.23], [-2.07, 7.32, 20.69], [-2.07, 10.25, 20.69], [-4.14, 8.84, 22.08], [-2.11, 5.84, 22.19], [-4.14, 6.19, 22.16], [-1.73, 9.93, 23.28], [-1.88, 7.06, 23.85], [-4.08, 6.05, 24.97], [-2.03, 8.88, 25.0], [-4.09, 8.67, 24.72], [-6.2, 4.91, 25.82], [2.07, 4.83, 6.64], [0.0, 0.12, 7.5], [2.07, 3.13, 7.56], [0.0, 2.68, 7.35], [-6.21, 7.02, 8.71], [2.07, 4.01, 9.32], [-0.0, 3.08, 10.6], [-6.21, 5.89, 10.39], [-4.14, 11.62, 10.43], [2.07, 4.39, 11.91], [-6.21, 7.32, 11.91], [0.0, 0.0, 13.37], [2.07, 2.93, 13.37], [0.0, 2.93, 13.37], [-6.21, 7.32, 14.84], [2.07, 4.39, 14.84], [0.0, 2.93, 16.3], [-6.21, 5.85, 16.3], [0.0, 0.0, 16.3], [2.07, 4.39, 17.76], [-6.21, 7.32, 17.76], [0.0, 0.0, 19.23], [2.07, 2.93, 19.23], [0.0, 2.93, 19.23], [-6.21, 7.32, 20.69], [2.07, 4.39, 20.69], [0.02, 3.04, 22.08], [-6.17, 5.84, 22.18], [-4.13, 11.65, 22.23], [2.09, 4.1, 23.36], [-6.31, 7.02, 23.89], [4.07, 5.85, 24.93], [2.0, 2.93, 25.0], [-0.08, 3.13, 24.67], [2.31, 4.56, 26.13], [-2.07, 4.83, 6.64], [0.0, 5.97, 7.5], [-2.07, 3.13, 7.56], [0.0, 8.53, 7.35], [2.07, 7.02, 8.71], [-2.07, 4.01, 9.32], [-4.14, 3.08, 10.6], [2.07, 5.89, 10.39], [0.0, 5.76, 10.43], [-2.07, 4.39, 11.91], [-2.07, 1.46, 11.91], [0.0, 5.85, 13.37], [-2.07, 2.93, 13.37], [0.0, 8.78, 13.37], [-2.07, 1.46, 14.84], [-2.07, 4.39, 14.84], [-4.14, 2.93, 16.3], [2.07, 5.85, 16.3], [0.0, 5.85, 16.3], [-2.07, 4.39, 17.76], [-2.07, 1.46, 17.76], [0.0, 5.85, 19.23], [-2.07, 2.93, 19.23], [-4.14, 2.93, 19.23], [-2.07, 1.46, 20.69], [-2.07, 4.39, 20.69], [-0.02, 8.69, 21.99], [2.07, 5.84, 22.18], [-0.01, 5.75, 22.13], [-2.51, 4.13, 23.38], [2.02, 7.06, 23.88], [0.05, 5.77, 25.09], [-2.13, 3.06, 25.06], [0.03, 8.37, 25.53], [-2.21, 4.83, 26.05], [-5.0, 9.54, 45.21], [-3.85, 4.76, 44.86], [-1.07, 4.25, 44.71], [-6.68, 5.04, 44.62], [0.97, 7.02, 44.48], [-5.12, 6.9, 44.38], [1.25, 4.7, 44.29], [-3.88, 10.11, 44.14], [-2.45, 4.83, 44.03], [-1.1, 1.92, 43.78], [-0.74, 8.56, 43.83], [1.27, 2.36, 43.55], [-2.32, 6.34, 43.46], [3.47, 5.31, 43.22], [-3.42, 8.75, 43.32], [-2.72, 3.63, 42.89], [-5.17, 6.5, 42.09], [-0.25, 7.24, 41.73], [0.96, 4.76, 41.74], [-1.28, 9.67, 41.56], [-0.87, 1.83, 41.47], [-2.85, 7.49, 41.27], [1.45, 2.34, 41.15], [-5.34, 5.3, 40.96], [0.09, 5.87, 40.9], [3.3, 5.41, 40.71], [-2.86, 3.06, 40.6], [-4.7, 8.91, 40.36], [-1.28, 5.28, 40.29], [-6.69, 5.77, 40.12], [-3.97, 5.47, 40.08], [1.18, 6.43, 39.79], [-2.4, 7.79, 38.9], [-1.39, 2.89, 38.61], [1.33, 2.59, 38.56], [-4.08, 3.1, 38.4], [3.47, 5.31, 38.33], [-2.5, 5.33, 38.05], [-4.53, 8.8, 37.96], [-1.3, 8.36, 37.79], [-0.02, 3.04, 37.72], [-6.79, 6.0, 37.54], [1.67, 6.74, 37.45], [-4.5, 6.54, 37.17], [0.08, 4.52, 37.11], [-2.21, 9.43, 36.94], [-0.97, 7.03, 36.91], [-0.19, 1.84, 36.6], [-2.66, 4.75, 35.72], [2.26, 5.41, 35.42], [-4.78, 8.86, 35.38], [1.21, 7.92, 35.21], [-6.63, 5.9, 35.15], [-0.38, 5.7, 34.87], [-4.34, 6.43, 34.78], [-2.83, 3.55, 34.6], [2.6, 4.08, 34.53], [-2.46, 9.49, 34.36], [-0.35, 1.26, 34.27], [-2.18, 7.13, 33.99], [1.23, 3.48, 33.92], [-4.18, 4.0, 33.76], [-1.46, 3.69, 33.72], [-4.59, 10.51, 33.42], [0.11, 6.01, 32.53], [-7.23, 7.01, 32.27], [-4.49, 6.69, 32.24], [-1.57, 1.34, 31.98], [-2.36, 9.37, 31.94], [-0.03, 3.54, 31.63], [-2.03, 7.0, 31.63], [1.17, 6.62, 31.42], [-5.85, 7.17, 31.42], [-4.33, 4.29, 31.19], [-4.17, 10.77, 31.1], [-2.01, 4.72, 30.84], [-5.78, 8.67, 30.84], [0.25, 7.73, 30.61], [1.52, 5.31, 30.5], [-6.04, 5.94, 30.33], [-0.15, 3.02, 29.1], [-3.76, 9.43, 28.83], [-2.41, 7.09, 29.2], [-0.39, 0.35, 28.6], [-4.27, 4.21, 28.81], [2.0, 4.21, 28.35], [-1.89, 4.75, 28.38], [-0.34, 1.85, 27.97], [-3.34, 7.99, 28.18], [-0.05, 7.87, 28.02], [-6.21, 5.48, 28.0], [0.16, 5.64, 27.69], [-4.55, 7.16, 27.52], [-1.73, 2.24, 27.17], [0.97, 1.91, 26.96], [-2.22, 8.26, 27.01]], "largest_force_eV_per_A": 0.02}, "notes_on_the_results": {"warnings": ["SrZrO₃'s bare levels, and so the dipole, are those of its partly filled plane, and may be far from a real surface's. So may the line-up, where the crystals hardly bond."]}, "run_times": ["structure search with the learned potential PET-MAD and D3 (201 atoms): 587 s on 16 vCPUs (AMD EPYC).", "r²SCAN+rVV10 potentials and edges of a bulk crystal in our DFT code, 2 runs (5 to 32 atoms): 4 to 19 s each on 16 vCPUs (AMD EPYC, Intel Xeon).", "HSE06 band edges of a bulk crystal in our DFT code (5 atoms): 7 s on 16 vCPUs (AMD EPYC).", "HSE06 band edges of a bulk crystal in our DFT code (32 atoms): 12 s on 60 vCPUs (AMD EPYC).", "r²SCAN+rVV10 relaxation of a slab in our DFT code, 3 runs (96 to 201 atoms): 48 to 309 s each on 16 vCPUs (AMD EPYC).", "r²SCAN+rVV10 single point of a slab in our DFT code, 3 runs (96 to 201 atoms): 69 to 166 s each on 16 vCPUs (AMD EPYC, Intel Xeon)."]}